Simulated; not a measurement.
{"title": "A molecule breaks one of a surface atom's bonds (the etchant: CF₄; the proton's relay: none; the surface: amorphous Si₃N₄ with 4.3 F and 4.3 NH per nm²; the site: 2; the bond: to *N (a back bond); the atom's end groups: F₃; the atom's bonds to the solid: 1; the earlier steps: 2 × HF)", "sort": "a molecule breaks one of a surface atom's bonds", "series": [{"series": "A molecule breaks one of a surface atom's bonds (the proton's relay: none; the surface: amorphous Si₃N₄ with 4.3 F and 4.3 NH per nm²; the site: 2; the bond: to *N (a back bond); the atom's end groups: F₃; the atom's bonds to the solid: 1; the earlier steps: 2 × HF)", "what_changes": "the etchant", "here": "CF₄"}, {"series": "A molecule breaks one of a surface atom's bonds (the etchant: CF₄; the proton's relay: none; the atom's end groups: F₃; the atom's bonds to the solid: 1; the earlier steps: 2 × HF; the kind of bond: one to the solid)", "what_changes": "the surface and its site", "here": "amorphous Si₃N₄ with 4.3 F and 4.3 NH per nm²; site 2; (*N)SiF₃; bond to *N (a back bond)"}, {"series": "A molecule breaks one of a surface atom's bonds (the etchant: CF₄; the proton's relay: none; the surface: amorphous Si₃N₄ with 4.3 F and 4.3 NH per nm²; the site: 2; the atom's end groups at first: F; the kind of bond: one to the solid; the earlier steps' gas: HF)", "what_changes": "the number of earlier steps on that atom", "here": "2, (*N)SiF₃, bond to *N (a back bond)"}], "method": "The structures were to be converged with r²SCAN+rVV10 on a slab, in VASP 6.6.1, after any search for them with a learned potential.", "no_result": "The potential found no product of an earlier step that holds together. ", "run_times": ["search for the lowest product with the learned potential PET-MAD and D3(BJ), 2 runs (97 atoms): 354 to 442 s each on 16 vCPUs (AMD EPYC, Intel Xeon)."]}